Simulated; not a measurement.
{"series": "Adsorption of the hydrides of Ge, As, Se and Br on W(110), with half a layer of O in threefold hollows (2×1)", "what_changes": "the element", "about": "These values are gathered from the members' own records, and the series may have further members that aren't given here. A pair of members is compared in the methods that have both. The methods disagree on it if two put it in opposite orders, each by more than any stated margin, and it's otherwise too close to tell if one is within that margin. Signs are counted likewise. A percentage is null where the mean size is within the margin. Agreement between methods doesn't show that they're right.", "quantities": [{"quantity": "adsorption energy, in eV", "methods_and_checks": ["Plane-wave PAW DFT, with one adsorbate in a periodic slab's cell. A learned potential proposed the poses, r²SCAN+rVV10 relaxed the best, and the other functionals took its lowest structure, which they relaxed again on metals and left as it was elsewhere, so another form may be lower in them. Each value is for the lowest structure found in which the adsorbate stays whole, counted from the clean slab and the free adsorbate, and is negative for binding. A member that reacted in every start, or in effect in its lowest structure, is missing. Reactions weren't searched for and no barrier was calculated, so a member with no remark on a lower product may be only metastable too. Members can also differ in their cell, as each one's coverage shows, and unlike surfaces in their slab's thickness and in how fully they're ended."], "members": [{"member": "AsH3", "note": "0.9 per nm²; As bonded to the surface's W at 2.62 Å; the search also met a lower product of a reaction, at -1.79 eV in r²SCAN+rVV10; its class is unchecked against measurements", "r²SCAN+rVV10": -0.92, "rev-vdW-DF2": -0.79, "vdW-DF2": -0.41, "RPBE": -0.22}, {"member": "HBr", "note": "0.9 per nm²; Br bonded to the surface's W at 3.17 Å, hydrogen-bonded; the search also met a lower product of a reaction, at -2.36 eV in r²SCAN+rVV10; its class is unchecked against measurements", "r²SCAN+rVV10": -0.39, "rev-vdW-DF2": -0.33, "vdW-DF2": -0.27, "RPBE": -0.05}], "agreement": {"margin": 0.05, "all methods": {"on_each_member's_sign": {"agree": 1, "disagree": 0, "too_close_to_tell": 1}, "on_each_pair's_order": {"agree": 1, "disagree": 0}}, "rev-vdW-DF2 against r²SCAN+rVV10": {"on_each_member's_sign": {"agree": 2, "disagree": 0}, "on_each_pair's_order": {"agree": 1, "disagree": 0}, "mean_difference": 0.095, "mean_absolute_difference_as_percent_of_the_mean_size": 14.5, "mean_absolute_difference_in_changes_between_members_as_percent_of_their_mean_size": 13.2}, "vdW-DF2 against r²SCAN+rVV10": {"on_each_member's_sign": {"agree": 2, "disagree": 0}, "on_each_pair's_order": {"agree": 1, "disagree": 0}, "mean_difference": 0.315, "mean_absolute_difference_as_percent_of_the_mean_size": 48.1, "mean_absolute_difference_in_changes_between_members_as_percent_of_their_mean_size": 73.6}, "RPBE against r²SCAN+rVV10": {"on_each_member's_sign": {"agree": 1, "disagree": 0, "too_close_to_tell": 1}, "on_each_pair's_order": {"agree": 1, "disagree": 0}, "mean_difference": 0.52, "mean_absolute_difference_as_percent_of_the_mean_size": 79.4, "mean_absolute_difference_in_changes_between_members_as_percent_of_their_mean_size": 67.9}}}]}